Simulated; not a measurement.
{"material": "I-42d ZnSiAs₂(100) on Pnma CaTiO₃(010)", "family": "junctions of semiconductors and insulators", "design": {"substrate": "CaTiO3", "film": "ZnSiAs2", "fit": 1}, "method": "One abrupt interface between two stoichiometric slabs in vacuum, at 0 K, with the film strained to the substrate. Indices are on the axes of each space group's standard setting. Each crystal was relaxed beforehand in r²SCAN+rVV10 in VASP. The learned potential PET-MAD ranked its faces and endings, and with D3 chose the arrangement, and but for magnetic metals and some other magnets set the film's thinning and inner displacements and each slab's far face, which DFT holds as they are. r²SCAN+rVV10 in our DFT code (PAW, 480 eV, dipole correction) relaxed up to 6 Å on each side of the interface, and the same atoms of each slab alone, for up to three pairs of endings. The values are those of the pair with the highest work of separation less the cost of its two cuts, which is the potential's less what the bare slabs gain in DFT. Band edges are those of the unstrained bulk crystals in HSE06, plus any spin–orbit shift from r²SCAN in VASP, lined up by the atoms' potentials in each slab's middle, and followed to the interface along any field there.", "check_against_measurements": {"summary": "The valence offsets were compared with published measurements on 103 pairs, whatever face was measured, and the conduction offsets on 40, many of them derived from measured gaps. They were 0.91 and 0.93 eV off (root mean square). Half of the valence offsets were within 0.38 eV, but 19 missed by over 1 eV, and the worst by 3.9 eV. Sorted afterwards, those with a face that is said to be made neutral by a partly filled plane, or with a warning of a field, did no better than predicting no change, and those with a gap of over 6 eV were about 1.2 eV off. The work and the dipole are unchecked. About a fifth of the library was added after this comparison: most of its magnets, ordered alloys and semimetals, every crystal of over 24 atoms, and those with Pr, Nd or a noble gas.", "properties": {"valence offset": {"bar": "missed, with a mean error in a change of 0.92 eV, against a bar of 0.35 and 1.76 for predicting no change", "least_change_taken_as_resolved": "0.95 eV"}, "conduction offset": {"bar": "missed, with a mean error in a change of 0.70 eV, against a bar of 0.35 and 1.42 for predicting no change", "least_change_taken_as_resolved": "0.95 eV"}}}, "warnings": ["Nothing tests how far the two crystals would react in time, or whether this interface could be grown. Other faces, endings or oxygen contents can give very different values."], "caution": "Some of these results are doubtful; see the notes after them.", "substrate": {"formula": "CaTiO3", "space_group": "Pnma", "lattice_lengths_A": [5.444, 7.62, 5.363], "face": "(010)", "cells_in_the_ending": 1, "outer_planes_before_relaxing": "Ca₂O₂, O₂ at 1.6 Å, Ti₂ at 1.9 Å, O₂ at 2.2 Å", "on_the_relaxed_bare_face": "each element's outermost atom lies at a depth of 0.0 Å for O, 0.2 Å for Ca and 1.9 Å for Ti", "hse06_gap_eV": 3.93, "r2scan_rvv10_gap_without_spin_orbit_coupling_eV": 2.82, "spin_orbit_coupling_included": false, "bare_ionisation_energy_eV": 5.26, "bare_electron_affinity_eV": 1.33}, "film": {"formula": "ZnSiAs2", "space_group": "I-42d", "lattice_lengths_A": [5.592, 5.592, 10.902], "face": "(100)", "cells_in_the_ending": 1, "outer_planes_before_relaxing": "As₂, Zn₂Si₂ at 1.4 Å, As₄ at 2.8 Å (the cut goes through a plane of As₄, and leaves it partly filled, with As₂)", "on_the_relaxed_bare_face": "each element's outermost atom lies at a depth of 0.0 Å for As, 1.5 Å for Si and 1.7 Å for Zn", "note": "The lattice lengths are the unstrained crystal's, and the bare levels the strained film's.", "hse06_gap_eV": 1.69, "r2scan_rvv10_gap_without_spin_orbit_coupling_eV": 1.37, "spin_orbit_coupling_included": true, "bare_ionisation_energy_eV": 5.23, "bare_electron_affinity_eV": 3.54}, "fit": "1 cell of ZnSiAs₂(100) on 2 of CaTiO₃(010), with [010] along [100], in 58.4 Å² and 164 atoms; the film is strained by −1.6% and −2.6% in the plane and +2.0% along its normal", "values": {"valence_offset_eV": 3.15, "conduction_offset_eV": 0.91, "work_of_separation_J_per_m2": 0.47, "shortest_distance_across_A": 1.9, "interface_dipole_eV": 3.12, "alignment": "staggered (type II), with the lower conduction edge in CaTiO₃ and the higher valence edge in ZnSiAs₂"}, "standard_errors": {}, "definitions": {"valence_offset_eV": "The film's valence edge less the substrate's.", "conduction_offset_eV": "The film's conduction edge less the substrate's.", "work_of_separation_J_per_m2": "The energy to part the interface into two relaxed slabs, with the film still strained.", "shortest_distance_across_A": "The shortest distance between an atom of the substrate and one of the film.", "interface_dipole_eV": "How far joining raises the film's levels against the substrate's, from where a common vacuum level puts them."}, "search": ["the learned potential PET-MAD, with D3's dispersion, relaxed 32 placings of 2 pairs of endings, and has a work of separation of 0.50 J/m² for this one", "CaTiO₃ ends, before relaxing and in one cell of its face, in Ca₂O₂, O₂ at 1.6 Å, Ti₂ at 1.9 Å, O₂ at 2.2 Å", "ZnSiAs₂ ends, before relaxing and in one cell of its face, in As₂, Zn₂Si₂ at 1.4 Å, As₄ at 2.8 Å (the cut goes through a plane of As₄, and leaves it partly filled, with As₂)"], "other_endings": ["in the same DFT with CaTiO₃ ending in O₂, Ti₂ at 0.3 Å, O₂ at 0.6 Å, Ca₂O₂ at 2.2 Å, which ranks 0.07 J/m² behind: valence offset +1.66 eV, conduction offset −0.57 eV, dipole −0.76 eV and work of separation 0.40 J/m², with a bare ionisation energy of 7.66 eV for CaTiO₃ and As–Ti nearest across (its joined cell's furthest atom, of Zn, moved 1.07 Å)"], "bonding": "shortest distance across 1.90 Å (As–O, the film's atom first); contacts within 1.17 times their covalent radii and 0.7 Å of both atoms' shortest: As–O 1.7 per nm² at 1.90 Å, Zn–O 1.7 per nm² at 2.13 Å, As–Ca 3.4 per nm² at 2.96–3.21 Å", "structure": {"cell_A": [[0.0, 5.444, 0.0], [-10.725, 0.0, 0.0], [0.0, 0.0, 56.0]], "symbols": "O O Ti Ti O O Ca Ca O O O O Ti Ti O O Ca Ca O O O O Ti Ti O O Ca Ca O O O O Ti Ti O O Ca Ca O O O O Ti Ti O O Ca Ca O O O O Ti Ti O O Ca Ca O O O O Ti Ti O O Ca Ca O O O O Ti Ti O O Ca Ca O O O O Ti Ti O O Ca Ca O O O O Ti Ti O O Ca Ca O O As As Zn Zn Si Si As As As As Zn Zn Si Si As As As As Zn Zn Si Si As As As As Zn Zn Si Si As As As As Zn Zn Si Si As As As As Zn Zn Si Si As As As As Zn Zn Si Si As As As As Zn Zn Si Si As As", "substrate_atoms": 100, "positions_from_the_learned_potential_A": [[-1.51, 1.16, 7.13], [-1.17, 3.88, 7.12], [-2.58, 2.81, 7.48], [-5.46, 0.09, 7.48], [-3.88, 4.15, 7.65], [-4.16, 1.43, 7.65], [-2.77, 0.18, 9.15], [-5.27, 2.9, 9.15], [-2.25, 2.63, 9.29], [-0.43, 5.35, 9.29], [-4.23, 1.59, 10.86], [-3.81, 4.31, 10.86], [-5.35, 5.38, 11.2], [-2.69, 2.65, 11.2], [-1.13, 3.89, 11.51], [-1.55, 1.17, 11.51], [-2.64, 5.22, 13.07], [-0.04, 2.5, 13.07], [-3.09, 2.82, 13.07], [-4.95, 0.1, 13.07], [-1.56, 1.14, 14.67], [-1.12, 3.86, 14.67], [-2.68, 2.72, 14.98], [-5.36, 0.0, 14.98], [-3.8, 4.3, 15.28], [-4.24, 1.58, 15.28], [-2.73, 0.22, 16.88], [-5.32, 2.95, 16.88], [-2.27, 2.62, 16.88], [-0.41, 5.34, 16.88], [-4.24, 1.58, 18.48], [-3.8, 4.3, 18.48], [-5.36, 0.0, 18.79], [-2.68, 2.72, 18.79], [-1.12, 3.86, 19.09], [-1.56, 1.14, 19.09], [-2.68, 5.23, 20.66], [-0.05, 2.48, 20.61], [-3.1, 2.82, 20.69], [-4.99, 0.1, 20.68], [-1.58, 1.14, 22.29], [-1.1, 3.77, 22.21], [-2.67, 2.77, 22.57], [-5.37, 0.06, 22.67], [-3.74, 4.32, 22.86], [-4.25, 1.6, 22.85], [-2.74, 0.25, 24.4], [-5.25, 3.0, 24.39], [-2.44, 2.59, 24.62], [-0.6, 5.17, 24.3], [-6.88, 1.16, 7.13], [-6.53, 3.88, 7.12], [-7.94, 2.81, 7.48], [-0.1, 0.09, 7.48], [-9.25, 4.15, 7.65], [-9.52, 1.43, 7.65], [-8.13, 0.18, 9.15], [-10.63, 2.9, 9.15], [-7.61, 2.63, 9.29], [-5.79, 5.35, 9.29], [-9.59, 1.59, 10.86], [-9.17, 4.31, 10.86], [-10.71, 5.38, 11.2], [-8.06, 2.65, 11.2], [-6.49, 3.89, 11.51], [-6.91, 1.17, 11.51], [-8.0, 5.22, 13.07], [-5.41, 2.5, 13.07], [-8.45, 2.82, 13.07], [-10.32, 0.1, 13.07], [-6.92, 1.14, 14.67], [-6.48, 3.86, 14.67], [-8.04, 2.72, 14.98], [0.0, 0.0, 14.98], [-9.17, 4.3, 15.28], [-9.6, 1.58, 15.28], [-8.09, 0.22, 16.88], [-10.68, 2.95, 16.88], [-7.64, 2.62, 16.88], [-5.77, 5.34, 16.88], [-9.6, 1.58, 18.48], [-9.17, 4.3, 18.48], [0.0, 0.0, 18.79], [-8.04, 2.72, 18.79], [-6.48, 3.86, 19.09], [-6.92, 1.14, 19.09], [-8.0, 5.26, 20.67], [-5.39, 2.51, 20.67], [-8.44, 2.83, 20.73], [-10.29, 0.11, 20.67], [-6.94, 1.12, 22.37], [-6.45, 3.81, 22.37], [-8.05, 2.78, 22.56], [-0.05, 0.03, 22.63], [-9.12, 4.27, 22.97], [-9.56, 1.55, 22.97], [-8.0, 0.35, 24.4], [-0.03, 3.0, 24.3], [-7.46, 2.55, 24.72], [-5.58, 5.33, 24.5], [-2.99, 3.36, 48.88], [-4.77, 1.51, 48.72], [-8.08, 4.37, 47.08], [-1.39, 2.65, 47.2], [-3.77, 5.07, 47.37], [-6.33, 2.68, 47.23], [-4.9, 3.79, 45.77], [-7.54, 1.04, 46.01], [-2.21, 0.77, 46.0], [-10.24, 3.66, 45.98], [-3.52, 2.24, 44.53], [-6.32, 5.1, 44.43], [-8.96, 2.25, 44.57], [-0.85, 4.99, 44.54], [-10.29, 0.93, 43.18], [-2.23, 3.71, 43.09], [-7.62, 3.6, 43.09], [-4.92, 0.93, 43.01], [-8.96, 5.02, 41.66], [-0.89, 2.29, 41.66], [-3.58, 5.01, 41.67], [-6.27, 2.3, 41.67], [-4.92, 3.66, 40.32], [-7.59, 0.99, 40.24], [-2.25, 0.88, 40.24], [-10.28, 3.66, 40.16], [-3.59, 2.3, 38.81], [-6.25, 5.01, 38.81], [-8.94, 2.29, 38.82], [-0.91, 5.02, 38.82], [-10.29, 0.93, 37.47], [-2.23, 3.71, 37.39], [-7.62, 3.6, 37.39], [-4.92, 0.93, 37.31], [-8.96, 5.02, 35.96], [-0.89, 2.29, 35.96], [-3.58, 5.01, 35.97], [-6.27, 2.3, 35.97], [-4.92, 3.66, 34.62], [-7.59, 0.99, 34.54], [-2.25, 0.88, 34.53], [-10.28, 3.66, 34.46], [-3.59, 2.3, 33.11], [-6.25, 5.01, 33.1], [-8.94, 2.29, 33.11], [-0.91, 5.02, 33.11], [-10.33, 0.97, 31.79], [-2.3, 3.77, 31.64], [-7.54, 3.55, 31.72], [-4.91, 0.92, 31.63], [-8.85, 5.09, 30.46], [-1.03, 2.22, 30.26], [-3.64, 5.08, 30.15], [-6.16, 2.32, 30.26], [-4.72, 3.46, 28.79], [-7.51, 0.94, 28.92], [-2.32, 0.89, 28.62], [-10.23, 3.71, 29.11], [-1.81, 2.66, 26.58], [-6.55, 4.56, 27.68], [-9.1, 2.19, 27.79], [-0.95, 4.72, 27.58], [-10.47, 0.97, 26.41], [-8.2, 3.57, 26.13]], "relaxed_positions_A": [[-1.51, 1.16, 7.13], [-1.17, 3.88, 7.12], [-2.58, 2.81, 7.48], [-5.46, 0.09, 7.48], [-3.88, 4.15, 7.65], [-4.16, 1.43, 7.65], [-2.77, 0.18, 9.15], [-5.27, 2.9, 9.15], [-2.25, 2.63, 9.29], [-0.43, 5.35, 9.29], [-4.23, 1.59, 10.86], [-3.81, 4.31, 10.86], [-5.35, 5.38, 11.2], [-2.69, 2.65, 11.2], [-1.13, 3.89, 11.51], [-1.55, 1.17, 11.51], [-2.64, 5.22, 13.07], [-0.04, 2.5, 13.07], [-3.09, 2.82, 13.07], [-4.95, 0.1, 13.07], [-1.56, 1.14, 14.67], [-1.12, 3.86, 14.67], [-2.68, 2.72, 14.98], [-5.36, 0.0, 14.98], [-3.8, 4.3, 15.28], [-4.24, 1.58, 15.28], [-2.73, 0.22, 16.88], [-5.32, 2.95, 16.88], [-2.27, 2.62, 16.88], [-0.41, 5.34, 16.88], [-4.24, 1.58, 18.48], [-3.8, 4.3, 18.48], [-5.36, 0.0, 18.79], [-2.68, 2.72, 18.79], [-1.12, 3.86, 19.09], [-1.56, 1.14, 19.09], [-2.67, 5.23, 20.67], [-0.05, 2.48, 20.63], [-3.1, 2.82, 20.68], [-4.99, 0.09, 20.67], [-1.57, 1.15, 22.28], [-1.1, 3.78, 22.21], [-2.67, 2.77, 22.58], [-5.36, 0.06, 22.67], [-3.73, 4.34, 22.84], [-4.26, 1.62, 22.84], [-2.75, 0.27, 24.42], [-5.24, 3.01, 24.41], [-2.46, 2.59, 24.61], [-0.61, 5.18, 24.29], [-6.88, 1.16, 7.13], [-6.53, 3.88, 7.12], [-7.94, 2.81, 7.48], [-0.1, 0.09, 7.48], [-9.25, 4.15, 7.65], [-9.52, 1.43, 7.65], [-8.13, 0.18, 9.15], [-10.63, 2.9, 9.15], [-7.61, 2.63, 9.29], [-5.79, 5.35, 9.29], [-9.59, 1.59, 10.86], [-9.17, 4.31, 10.86], [-10.71, 5.38, 11.2], [-8.06, 2.65, 11.2], [-6.49, 3.89, 11.51], [-6.91, 1.17, 11.51], [-8.0, 5.22, 13.07], [-5.41, 2.5, 13.07], [-8.45, 2.82, 13.07], [-10.32, 0.1, 13.07], [-6.92, 1.14, 14.67], [-6.48, 3.86, 14.67], [-8.04, 2.72, 14.98], [0.0, 0.0, 14.98], [-9.17, 4.3, 15.28], [-9.6, 1.58, 15.28], [-8.09, 0.22, 16.88], [-10.68, 2.95, 16.88], [-7.64, 2.62, 16.88], [-5.77, 5.34, 16.88], [-9.6, 1.58, 18.48], [-9.17, 4.3, 18.48], [0.0, 0.0, 18.79], [-8.04, 2.72, 18.79], [-6.48, 3.86, 19.09], [-6.92, 1.14, 19.09], [-7.99, 5.25, 20.68], [-5.39, 2.5, 20.68], [-8.44, 2.83, 20.73], [-10.29, 0.1, 20.66], [-6.94, 1.12, 22.36], [-6.45, 3.82, 22.36], [-8.04, 2.79, 22.57], [-0.04, 0.04, 22.63], [-9.12, 4.28, 22.96], [-9.57, 1.56, 22.97], [-7.98, 0.35, 24.4], [-0.06, 3.0, 24.3], [-7.46, 2.56, 24.68], [-5.57, 5.33, 24.5], [-2.98, 3.37, 48.88], [-4.76, 1.53, 48.72], [-8.07, 4.38, 47.09], [-1.38, 2.66, 47.21], [-3.76, 5.09, 47.37], [-6.32, 2.69, 47.23], [-4.89, 3.8, 45.77], [-7.53, 1.06, 46.01], [-2.19, 0.79, 46.0], [-10.23, 3.68, 45.99], [-3.51, 2.25, 44.53], [-6.31, 5.12, 44.44], [-8.95, 2.27, 44.57], [-0.84, 5.01, 44.54], [-10.27, 0.95, 43.18], [-2.22, 3.72, 43.1], [-7.6, 3.62, 43.1], [-4.91, 0.95, 43.02], [-8.95, 5.04, 41.67], [-0.88, 2.31, 41.67], [-3.56, 5.03, 41.68], [-6.26, 2.31, 41.68], [-4.91, 3.67, 40.33], [-7.58, 1.0, 40.24], [-2.24, 0.89, 40.24], [-10.27, 3.67, 40.16], [-3.58, 2.32, 38.82], [-6.24, 5.03, 38.81], [-8.93, 2.31, 38.82], [-0.9, 5.03, 38.82], [-10.27, 0.95, 37.48], [-2.22, 3.72, 37.39], [-7.6, 3.62, 37.39], [-4.91, 0.95, 37.31], [-8.95, 5.04, 35.96], [-0.88, 2.31, 35.96], [-3.56, 5.03, 35.97], [-6.26, 2.31, 35.97], [-4.91, 3.67, 34.62], [-7.58, 1.0, 34.54], [-2.24, 0.89, 34.54], [-10.27, 3.67, 34.46], [-3.58, 2.32, 33.11], [-6.24, 5.03, 33.11], [-8.93, 2.31, 33.12], [-0.9, 5.03, 33.12], [-10.32, 0.99, 31.79], [-2.28, 3.78, 31.64], [-7.52, 3.56, 31.71], [-4.89, 0.93, 31.61], [-8.84, 5.11, 30.46], [-1.02, 2.23, 30.25], [-3.63, 5.08, 30.15], [-6.15, 2.32, 30.25], [-4.7, 3.46, 28.78], [-7.49, 0.94, 28.91], [-2.32, 0.9, 28.61], [-10.22, 3.72, 29.11], [-1.79, 2.63, 26.63], [-6.54, 4.54, 27.68], [-9.1, 2.19, 27.81], [-0.94, 4.73, 27.58], [-10.43, 0.94, 26.4], [-8.2, 3.57, 26.12]], "largest_force_eV_per_A": 0.048}, "notes_on_the_results": {"known_limit": "Our DFT code often warns that a k-mesh, which is shifted off Γ, lacks the crystal's symmetry. For 107 bulk crystals with that warning, the HSE06 gaps were within 0.1 eV of VASP's. Its effect on the slabs is untested. ", "warnings": ["ZnSiAs₂'s bare levels, and so the dipole, are those of its partly filled plane, and may be far from a real surface's. So may the line-up, where the crystals hardly bond.", "The joined cell has rearranged, moving an atom of Zn in ZnSiAs₂ by 2.0 Å, and another search could end elsewhere."]}, "run_times": ["structure search with the learned potential PET-MAD and D3 (164 atoms): 418 s on 16 vCPUs (AMD EPYC).", "r²SCAN+rVV10 potentials and edges of a bulk crystal in our DFT code, 2 runs (8 to 20 atoms): 8 to 10 s each on 16 vCPUs (AMD EPYC).", "HSE06 band edges of a bulk crystal in our DFT code (20 atoms): 12 s on 60 vCPUs (AMD EPYC).", "HSE06 band edges of a bulk crystal in our DFT code (8 atoms): 18 s on 16 vCPUs (Intel Xeon).", "r²SCAN+rVV10 relaxation of a slab in our DFT code, 5 runs (64 to 164 atoms): 77 to 2,224 s each on 16 vCPUs (Intel Xeon).", "r²SCAN+rVV10 single point of a slab in our DFT code, 5 runs (64 to 164 atoms): 39 to 366 s each on 16 vCPUs (Intel Xeon)."]}